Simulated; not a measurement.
{"material": "A monolayer of AgAlP₂S₆, of CuInP₂S₆'s type, with 180° walls", "method": "Plane-wave PAW DFT in VASP, with static nuclei and no spin or spin–orbit coupling, for a free-standing layer. The layer's type of structure is assumed, and it may never have been made in that form. The FFT grids are set by hand, so that compared runs share them, and VASP warns wherever one is under its accurate size.", "definitions": "The cell is hexagonal, with 10 atoms. The polar shift is the height of the mobile ion (Cu or Ag) over the middle of the chalcogens' two planes.", "known_errors": ["These walls weren't checked against measurements. Their energy follows the depth of the polar well, which differs widely between the methods."], "notes_on_the_results": {"doubts": ["No result for r²SCAN+rVV10: The layer has no polar well, and so no wall.", "No result for PBEsol: The layer has no polar well, and so no wall.", "No result for LDA: The layer has no polar well, and so no wall."]}, "run_times": ["r²SCAN+rVV10 relaxation in VASP, 3 runs (10 atoms): 346 to 1,862 s each on 16 vCPUs (AMD EPYC, Intel Xeon).", "r²SCAN+rVV10 relaxation in VASP (10 atoms): 202 s on 8 vCPUs (Intel Xeon).", "PBEsol relaxation in VASP, 2 runs (10 atoms): 55 to 1,480 s each on 8 vCPUs (AMD EPYC, Intel Xeon).", "LDA relaxation in VASP, 2 runs (10 atoms): 63 to 1,273 s each on 8 vCPUs (AMD EPYC)."]}